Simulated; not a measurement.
{"series": "Pairs of Mo on a site of In with a defect between the sites in bixbyite In2O3, at the charge 0", "what_changes": "the partner", "about": "These values are gathered from the members' own records, and the series may have further members that aren't given here. A pair of members is compared in the methods that have both. The methods disagree on it if two put it in opposite orders, each by more than any stated margin, and it's otherwise too close to tell if one is within that margin. Signs are counted likewise. A percentage is null where the mean size is within the margin. Agreement between methods doesn't show that they're right.", "quantities": [{"quantity": "the relaxation volume, in Å³", "methods_and_checks": ["Plane-wave PAW DFT, from supercells' stresses, with each method on its own lattice. Against measurements, and as a share of their mean size, HSE06 missed the volumes of 12 dopants in Si, Ge, GaAs and diamond by 20% on average, the pressure shifts of 16 levels in Si, Ge, GaAs and InP by 19%, and the traceless dipoles of 6 defects in Si and diamond by 26%, with every clear sign right. Most of those levels' shifts are largely the band's own. No other host was checked, and so no oxide or nitride."], "members": [{"member": "an interstitial F", "HSE06": 1.4, "DD-r²SCAN": 1.4, "r²SCAN": 1.4}, {"member": "an interstitial O", "HSE06": 1.7, "DD-r²SCAN": 1.7, "r²SCAN": 1.8}], "agreement": {"margin": 0.7, "all methods": {"on_each_member's_sign": {"agree": 2, "disagree": 0}, "on_each_pair's_order": {"agree": 0, "disagree": 0, "too_close_to_tell": 1}}, "DD-r²SCAN against HSE06": {"on_each_member's_sign": {"agree": 2, "disagree": 0}, "on_each_pair's_order": {"agree": 0, "disagree": 0, "too_close_to_tell": 1}, "mean_difference": 0.0, "mean_absolute_difference_as_percent_of_the_mean_size": 0.0, "mean_absolute_difference_in_changes_between_members_as_percent_of_their_mean_size": null}, "r²SCAN against HSE06": {"on_each_member's_sign": {"agree": 2, "disagree": 0}, "on_each_pair's_order": {"agree": 0, "disagree": 0, "too_close_to_tell": 1}, "mean_difference": 0.05, "mean_absolute_difference_as_percent_of_the_mean_size": 3.2, "mean_absolute_difference_in_changes_between_members_as_percent_of_their_mean_size": null}}}]}